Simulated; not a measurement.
{"formula": "Fr2CuCrSe4", "space_group": "Fddd", "property": "plasma frequency and Fermi velocity", "method": {"name": "r²SCAN+rVV10", "program": "The DFT code and BoltzTraP2 26.3.1", "known_error": "In our tests on 28 metals, its plasma frequencies missed the measured ones by 13% in the median and were mostly too high, most of all in the magnets Fe and FeSn, at 1.7 and 2.6 times the measured."}, "notes": ["BoltzTraP2 interpolated the bands from 597 irreducible k-points. The sums over the Fermi surface are at 300 K, without spin–orbit coupling. The plasma frequency is Drude's, unscreened. All electrons are taken to have one mean free path λ, which isn't calculated. Correlations that make electrons heavier are left out.", "These are the figures of the magnetic order that is given, and can change much with that order.", "The remaining notes are on the crystal's structure and ground state.", "Nearly all the compounds of Fr from which the hull is built are copies of like elements' compounds, so a missing competing phase is likelier than usual.", "Without a U, r²SCAN+rVV10 can turn an insulating sulfide or selenide with moments into a metal, as r²SCAN did GaV₄S₈ in our tests, though most such metals had no gap in HSE06 either.", "r²SCAN+rVV10 can give a metal moments that are too large, or that the real one lacks, and can choose the wrong order."], "values": {"plasma_frequency_eV": 1.12, "rms_fermi_velocity_1e5_m_per_s": 1.62, "resistivity_times_mean_free_path_1e-16_ohm_m2": 74.9, "lowest_plasma_frequency_eV": 0.51, "highest_plasma_frequency_eV": 1.67, "resistivity_times_mean_free_path_along_best_axis_1e-16_ohm_m2": 40.6, "resistivity_times_mean_free_path_along_worst_axis_1e-16_ohm_m2": 223, "spin_polarisation_of_current_percent": 99}, "structure": {"origin_choice": 2, "cell": {"a": 5.709, "b": 14.488, "c": 24.935}, "sites": [["Fr", "16g", 0.125, 0.125, 0.3025], ["Cu", "8a", 0.125, 0.125, 0.125], ["Cr", "8b", 0.125, 0.125, 0.625], ["Se", "32h", 0.1099, 0.2839, 0.8229]], "relaxed_in": "r²SCAN+rVV10", "starting_structure": "a guess, made by putting other elements into another crystal's structure, with its cell estimated from like compounds, by learned potentials and a fit to DFT's volumes"}, "ground_state": {"method": "r²SCAN+rVV10", "program": "dft", "energy_above_hull_meV_per_atom": 40, "magnetic_order": "ferromagnetic"}, "notes_on_the_results": {"notes": ["The plasma frequency is 1.67 eV along a, 0.84 along c and 0.51 along b, with a root mean square of 1.12.", "The resistivity times λ is 40.6 × 10⁻¹⁶ Ω m² along a, 91.4 along c and 223 along b, with a harmonic mean of 74.9.", "The mean plasma frequency is 1.12 eV for the majority spin and 0.07 eV for the minority spin, which add in squares. In these sums the two spins have 0.58 and 0.01 states per eV and atom, with root-mean-square velocities of 1.63 and 0.94 × 10⁵ m/s. With one relaxation time, the current's spin polarisation is 99%, in favour of the majority spin."]}, "run_times": {"this_property": ["r²SCAN+rVV10 single point with band energies, 8 runs (16 atoms, 240 k-points, spin-polarised): from 2.8 min (bands at 320 k-points) to 9.5 min (bands at 298 k-points) on 16 vCPUs, summing to 46 min.", "BoltzTraP2, band interpolation and Boltzmann transport, 4 runs (16 atoms, 12 bands): from 3 s (42 irreducible k-points) to 6 s (597 irreducible k-points) on 4 vCPUs (AMD EPYC), summing to 17 s.", "Together these used 12 vCPU-hours."]}}